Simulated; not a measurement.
{"formula": "Mg2SiTe4", "space_group": "Pnma", "property": "band gap", "method": {"name": "HSE06, without phonons or spin–orbit coupling, but for the values that name the coupling", "program": "dft", "known_error": "In our tests on 150 semiconductors to which it gave 1 to 4 eV, HSE06 missed the measured gap by 0.3 eV on average, and was up to about 1 eV too narrow in ionic ones."}, "notes": ["The change that spin–orbit coupling makes to the gap is from HSE06 made self-consistent with it.", "HSE06's band edges weren't searched for again with the coupling, so its gap with that may really be narrower.", "In our tests on 16 gaps under 4 eV, HSE06 with the coupling was 0.2 eV narrower than measured on average, and it can be 1 eV narrower in an ionic crystal."], "caution": "The crystal's structure or ground state is in some doubt; see the notes after the results.", "structure": {"cell": {"a": 14.482, "b": 8.445, "c": 6.802}, "sites": [["Mg", "4a", 0, 0, 0], ["Mg", "4c", 0.2328, 0.25, 0.495], ["Si", "4c", 0.4125, 0.25, 0.9035], ["Te", "4c", 0.072, 0.25, 0.7475], ["Te", "4c", 0.408, 0.25, 0.2701], ["Te", "8d", 0.1688, 0.5165, 0.2456]], "relaxed_in": "r²SCAN+rVV10", "starting_structure": "a guess, made by putting other elements into another crystal's structure, and relaxing or resizing it with learned potentials"}, "values": {"band_gap_eV": 1.61, "gap_type": "direct", "valence_top_at": "Γ", "conduction_bottom_at": "Γ", "least_direct_gap_eV": 1.61, "band_gap_with_spin_orbit_eV": 1.47, "least_direct_gap_with_spin_orbit_eV": 1.47}, "ground_state": {"method": "r²SCAN+rVV10", "program": "dft", "energy_above_hull_meV_per_atom": 10, "band_gap_eV": 1.23, "band_gap_with_spin_orbit_eV": 1.12, "magnetic_order": "none"}, "notes_on_the_results": {"notes": ["The remaining notes are on the crystal's structure and ground state.", "The ground state's band edges weren't searched for again with spin–orbit coupling, so its gap with that may be too wide."]}, "run_times": {"this_property": ["HSE06 single point with band energies (28 atoms, 12 k-points, bands at 6 k-points): 36 s on 32 vCPUs (AMD EPYC).", "HSE06 single point (28 atoms, 4 k-points): 18 s on 16 vCPUs (AMD EPYC).", "HSE06+SOC single point (28 atoms, 4 k-points): 36 s on 32 vCPUs (AMD EPYC).", "Together these used 43 vCPU-minutes."]}}